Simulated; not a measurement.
{"formula": "Sc3Pt4In", "space_group": "R-3m", "property": "orbital make-up of the electronic states", "method": {"name": "r²SCAN, with Löwdin's projections of the states", "program": "our DFT code", "known_error": "In our tests on 61 crystals, our DFT code and VASP agreed within 0.05 eV on a centre and 1 point on a share nine times in ten, but another choice of orbitals often changes a share by 10 to 60% of itself, and typically moves a centre by 0.1 eV, or by 0.3 for an early metal's d and 0.7 for a metal's p."}, "notes": ["Our DFT code projects the states on free atoms' orbitals, made orthogonal by Löwdin's method, and our own script averages over energy, so counts and shares are approximate.", "A shell's centre is the mean energy of the middle 80% of its filled states, over all its element's atoms, and its marks are the means around their 10% and 90% points. Its count includes its share of the bonds, so a formally empty shell has one too.", "Energies are from the Fermi level, and states are counted down to −12 eV, or −17 for Sc 3d, In 5s and In 5p. A shell may have gaps between its marks, so its centre is a mean and needn't be a level. Weight in a distant band can pull a mark far out, and the centre too.", "Densities of states are of both spins, and are converged to about 5%, except beside narrow peaks and in dips. Those at the Fermi level are averaged over about 0.1 eV, so beside a steep edge they take in its tail.", "The rest of the states lies in shells that aren't named, such as most elements' outer s, or in no orbital, as between the atoms. Most metals' empty p shells aren't projected on, so their neighbours' counts and shares take in part of that weight.", "The d shell of Sc is wide enough to take in part of the neighbours' states, so its weight in the filled states and at the Fermi level can be too high.", "These states are calculated without spin–orbit coupling, which would split In 5p and Pt 5d."], "caution": "The crystal's structure or ground state is in some doubt; see the notes after the results.", "values": {"filled_shells": {"Sc 3d": {"electrons_per_atom": 1.8, "centre_eV": -3.01, "lower_mark_eV": -5.3, "upper_mark_eV": -0.4}, "Pt 5d": {"electrons_per_atom": 9.0, "centre_eV": -3.57, "lower_mark_eV": -4.9, "upper_mark_eV": -2.0}, "In 5s": {"electrons_per_atom": 1.2, "centre_eV": -6.34, "lower_mark_eV": -8.5, "upper_mark_eV": -1.4}, "In 5p": {"electrons_per_atom": 2.4, "centre_eV": -3.63, "lower_mark_eV": -6.2, "upper_mark_eV": -0.5}}, "states_at_the_fermi_level_per_eV_per_atom": 0.49, "mean_states_per_eV_per_atom_in_ranges_from_the_fermi_level": {"−1.5 to 0 eV": 0.44, "−0.3 to 0 eV": 0.51, "0 to 0.3 eV": 0.44, "0 to 1.5 eV": 0.53}, "shares_at_the_fermi_level_percent": {"Sc 3d": 36, "Pt 5d": 29, "In 5p": 12, "In 5s": 3, "the rest": 20}, "states_at_the_fermi_level_per_eV_per_atom_of_its_element": {"Sc 3d": 0.47, "Pt 5d": 0.28, "In 5s": 0.11, "In 5p": 0.45}}, "structure": {"cell": {"a": 4.626, "c": 22.899}, "sites": [["Sc", "3a", 0, 0, 0], ["Sc", "6c", 0, 0, 0.2468], ["Pt", "6c", 0, 0, 0.1183], ["Pt", "6c", 0, 0, 0.37], ["In", "3b", 0, 0, 0.5]], "relaxed_in": "r²SCAN", "starting_structure": "a guess, made by putting other elements into another crystal's structure, and relaxing or resizing it with learned potentials"}, "ground_state": {"method": "r²SCAN", "program": "our DFT code", "energy_above_hull_meV_per_atom": 0, "magnetic_order": "none"}, "notes_on_the_results": {"notes": ["Within 1.5 eV of the Fermi level the density of states, per eV and atom and averaged over about 0.1 eV, is highest (0.77) at +1.20 eV. Within 1.5 eV of the Fermi level it is lowest (0.25) at −1.25 eV.", "The remaining notes are on the crystal's structure and ground state.", "Learned potentials relaxed some other structures of this formula and put them higher, and DFT didn't calculate them, so one may still be lower."]}, "run_times": {"this_property": ["Our DFT code, r²SCAN single point with density of states (8 atoms, 9×9×9 k-mesh, 17×17×17 k-mesh for the density of states): 25 s on 16 vCPUs (AMD EPYC)."]}}